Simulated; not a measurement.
{"property": "how strain changes a point defect's energies", "host": "monoclinic ZrO2", "formula": "ZrO2", "defect": "F on a site of O paired with Mg on a site of Zr", "symbol": "F_O–Mg_Zr", "method": "Plane-wave PAW DFT, in a supercell of 144 sites with one k-point away from Γ, Gaussian smearing of 0.01 eV and no symmetry, at 0 K and without vibrations, dispersion or spin–orbit coupling. Each charge starts from its own lowest site, structure and spin, which a search of many sites, rebonded shapes and random moves had found in r²SCAN and HSE06, without strain and with an older build. HSE06 relaxed the atoms to 0.005 eV/Å without strain, and to 0.01 at each strain of the series. DD-r²SCAN and r²SCAN each moved the atoms again, without strain. Each method has its own lattice and elastic constants, and its cutoff's middle is 510 eV in HSE06, 570 eV in DD-r²SCAN and 570 eV in r²SCAN. DD-r²SCAN is a dielectric-dependent global hybrid on r²SCAN, whose 20.6% of exact exchange is the inverse of r²SCAN's optical permittivity. Each relaxed cell was searched for lower electronic states. A strained one starts from the unstrained structure and magnetic order, so another form may come lower under strain. Dipoles come from the stress less the perfect supercell's, averaged over the defect's own symmetry. Charged formation energies have Kumagai and Oba's correction, with r²SCAN's static permittivity and its slope in the strain. Their dipoles take the band edge's own slope, in place of the program's estimated offset.", "known_error": "Against measurements, and as a share of their mean size, HSE06 missed the volumes of 12 dopants in Si, Ge, GaAs and diamond by 20% on average, the pressure shifts of 16 levels in Si, Ge, GaAs and InP by 19%, and the traceless dipoles of 6 defects in Si and diamond by 26%, with every clear sign right. Most of those levels' shifts are largely the band's own. No other host was checked, and so no oxide or nitride.", "definitions": "Strain and stress are positive in tension. The conventional cell's a lies along x and its b in the plane of x and y, and tensors are listed as xx, yy, zz, yz, xz and xy. The elastic dipole is minus the formation energy's slope in the strain, with the atoms' chemical potentials fixed. The relaxation volume is that energy's slope in the pressure, where 1 Å³ is 6.24 meV/GPa. It's the crystal's change of volume at a fixed number of sites. An atom's listed neighbours are only its nearest, and may leave out bonds that are over about a tenth longer. A charged defect's values depend on where its electrons go, and have the Fermi level tied to the valence band's top unless they name the conduction band. Where a strain splits either edge, dipoles and slopes take its mean, while the series takes the highest valence state and the lowest conduction one. Under biaxial strain the crystal is a film on the named plane with a free face, and under uniaxial stress a bar along the named direction with free sides, both by linear elasticity. The values hold only for the printed form and its copies under the host's symmetry. Any form on an unlike site or along an unlike bond wasn't strained, though it can lie close in energy and have slopes of the other sign.", "notes": ["By the search it can also take the charge +1, at which it wasn't strained."], "host_crystal": {"space_group": "P2_1/c", "a_b_c_Å": {"HSE06": [5.15, 5.197, 5.323], "DD-r²SCAN": [5.135, 5.199, 5.305], "r²SCAN": [5.153, 5.225, 5.33]}, "β_in_HSE06_degrees": 99.6, "volume_per_atom_Å3": {"HSE06": 11.71, "DD-r²SCAN": 11.65, "r²SCAN": 11.8}, "bulk_modulus_GPa": {"HSE06": 203, "DD-r²SCAN": 185, "r²SCAN": 176}, "elastic_constants_in_HSE06_GPa": {"C11": 344, "C12": 177, "C13": 107, "C15": 45, "C22": 393, "C23": 170, "C25": -6, "C33": 293, "C35": 1, "C44": 87, "C46": -10, "C55": 92, "C66": 130}, "band_gap_eV": {"HSE06": 5.3, "DD-r²SCAN": 6.02, "r²SCAN": 4.15}, "gap_under_pressure_meV_per_GPa": {"HSE06": -3.6, "DD-r²SCAN": 1.9, "r²SCAN": 0.8}, "dipole_to_add_per_unit_charge_for_the_conduction_band_in_HSE06_eV": [0.1, 3.7, -3.5, 0.0, -2.1, 0.0]}, "states": [{"charge": -1, "net_spin_μB": 0, "structure_in_HSE06": {"point_group_within_0.1_Å": "1", "in_words": "One Mg has 5 O at 2.02 to 2.22 Å and 1 F at 2.19 Å, and lies 0.21 Å from a site of Zr, which in the perfect crystal has 7 neighbours at a mean 2.15 Å. One F has 2 Zr at 2.16 to 2.25 Å, 1 Mg at 2.19 Å and 2 O at 2.56 to 2.57 Å, and lies on a site of O, which in the perfect crystal has 3 neighbours at a mean 2.08 Å.", "nearest_atoms_Å": ["Mg 0.60 0.82 -0.40", "F -0.62 -0.79 0.43", "O -1.16 1.78 -0.59", "O -0.20 -0.05 -2.17", "O 1.74 2.26 -1.52", "Zr -2.39 -1.98 0.13", "O 1.29 2.15 1.15", "O 2.21 -0.45 -1.28", "Zr 0.20 -1.51 2.40", "O 1.72 -0.46 1.45", "O -1.55 -2.59 1.99"]}, "Bader_charges_and_volumes_in_HSE06": "Mg +1.78 e and 4.9 Å³; F -0.83 e and 12.6 Å³; the perfect host's O -1.36 e and 12.7 Å³; the perfect host's Zr +2.73 e and 9.8 Å³", "elastic_dipole_eV": {"HSE06": [2.7, -3.5, -1.6, -0.9, 0.5, 0.9], "DD-r²SCAN": [3.1, -4.5, -0.1, -0.8, 0.1, 0.8], "r²SCAN": [2.9, -4.4, -0.2, -0.7, 0.2, 0.8]}, "relaxation_volume_Å3": {"HSE06": -0.2, "DD-r²SCAN": 1.1, "r²SCAN": 0.9}, "relaxation_volume_with_the_Fermi_level_at_the_conduction_band_Å3": {"HSE06": 0.4, "DD-r²SCAN": 0.7, "r²SCAN": 0.8}, "slopes_of_the_formation_energy": {"meV_per_%_of_biaxial_strain": {"(0 0 1)": {"HSE06": -6, "DD-r²SCAN": 13, "r²SCAN": 14}}, "meV_per_%_of_strain_under_uniaxial_stress": {"[1 0 0]": {"HSE06": -41, "DD-r²SCAN": -50, "r²SCAN": -47}}}}], "agreement_of_the_methods": "Each of the defect's volumes and slopes has 3 methods. Of the 4 that aren't close to zero, they differ on the sign of 2 (the volume of the charge -1 and the biaxial slope for the charge -1 on (0 0 1)), and their range is a median 83% of the largest size.", "series_in_HSE06": {"hydrostatic_pressure": {"volume_change_%": [-1.5, 0.0, 1.5], "pressure_GPa": [2.91, 0.0, -3.05], "band_gap_eV": [5.294, 5.296, 5.311], "charge_-1": {"change_in_formation_energy_meV": [7, 0, 9], "mean_distance_from_Mg_to_its_5_nearest_O_Å": [2.127, 2.135, 2.143], "mean_distance_from_F_to_its_2_nearest_Zr_Å": [2.195, 2.202, 2.209]}}, "biaxial_strain_on_(0 0 1)": {"strain_%": [-2.0, -1.0, 0.0, 1.0, 2.0], "stress_GPa": [-8.19, -4.09, 0.0, 3.97, 7.74], "volume_change_per_unit_strain": 1.05, "band_gap_eV": [5.553, 5.396, 5.296, 5.226, 5.17], "rise_of_the_valence_top_beyond_its_mean_slope_meV": [-42, -12, 0, -10, -36], "charge_-1": {"change_in_formation_energy_meV": [24, 10, 0, -8, -19], "mean_distance_from_Mg_to_its_5_nearest_O_Å": [2.108, 2.122, 2.135, 2.147, 2.158], "mean_distance_from_F_to_its_2_nearest_Zr_Å": [2.209, 2.206, 2.202, 2.196, 2.19]}}, "uniaxial_stress_along_[1 0 0]": {"strain_%": [-1.0, 0.0, 1.0], "stress_GPa": [-2.3, 0.0, 2.43], "volume_change_per_unit_strain": 0.47, "band_gap_eV": [5.296, 5.296, 5.285], "charge_-1": {"change_in_formation_energy_meV": [41, 0, -40], "mean_distance_from_Mg_to_its_5_nearest_O_Å": [2.133, 2.135, 2.138], "mean_distance_from_F_to_its_2_nearest_Zr_Å": [2.203, 2.202, 2.202]}}}, "run_times": ["HSE06 relaxation and search for lower states of the perfect supercell, in the DFT code (144 atoms): 37 s on one H200.", "HSE06 relaxation and search for lower states, in the DFT code (144 atoms): 32 s on one H100.", "HSE06 relaxations and searches for lower states under strain of the perfect supercell, in the DFT code, 2 runs (144 atoms): 54 to 107 s each on one H100.", "HSE06 relaxations and searches for lower states under strain of the perfect supercell, in the DFT code (144 atoms): 51 s on one H200.", "HSE06 relaxations and searches for lower states under strain, in the DFT code (144 atoms): 203 s on one H100.", "DD-r²SCAN relaxation and search for lower states of the perfect supercell, in the DFT code (144 atoms): 49 s on one H200.", "DD-r²SCAN relaxation and search for lower states, in the DFT code (144 atoms): 45 s on one H100.", "r²SCAN relaxation and search for lower states of the perfect supercell, in the DFT code (144 atoms): 147 s on 8 vCPUs (AMD EPYC).", "r²SCAN relaxation and search for lower states, in the DFT code (144 atoms): 380 s on 8 vCPUs (Intel Xeon)."]}